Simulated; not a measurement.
{"property": "ideal tensile strength", "host": "MgAl2O4", "host_structure": "spinel", "load": "tension along [1 1 0]", "series": ["Ideal strengths of spinel MgAl2O4", "The ideal strength of spinel crystals in tension along [1 1 0]"], "definition": "The crystal is stretched along [1 1 0], which is z, with its atoms and the other five stresses relaxed. The x axis is along [0 0 1]. The ideal strength is the first peak of the true stress against the engineering strain, along a path that keeps the cell's periodicity and the symmetry that the load leaves. It is an upper bound for a crystal with no defects, and real ones usually fail far below it.", "method": "r²SCAN, PBEsol and RPBE each relaxed the crystal and followed its own path, in VASP 6.6.1 (a patched build), in a cell of 14 atoms with 128 k-points and Gaussian smearing of 0.07 eV. All values are from plane waves to 600 eV and the PAW datasets Mg, Al and O_GW_new. Stresses were corrected for the basis's Pulay stress. An optimiser of ours relaxed whatever the load's symmetry leaves free, until what was left should change the stress by about 1% or 0.02 GPa, though a point, even the peak, can be some 6% high where the crystal is about to give way. The highest point was then nudged, within that symmetry, and relaxed again more tightly. A fall of under 2% or 0.03 GPa isn't counted as a peak. The peak is the highest calculated point, so its strain can be off by half a step, and its stress can be about 2% low. HSE06 is a single point at r²SCAN's peak, on 27 k-points. Its stress is the slope of its energy along that path, with r²SCAN's change to the finer mesh added, so it only estimates its own peak. The runs had no spin. r²SCAN's path was tested near its highest stress, and further back if it was unstable there. The test took the phonons by finite displacements (Phonopy), at the 2 wavevectors of a supercell of 28 atoms with 32 k-points, and long waves in every direction from the elastic constants under that stress. It misses instabilities at other wavevectors, and any that has healed by that strain. Wavevectors are in the conventional cell's reciprocal vectors. A long wave's stiffness isn't given where a phonon at Γ is imaginary. Gaps are those on the k-mesh. There is no spin–orbit coupling, zero-point motion or temperature.", "known_errors": "On the cases calculated so far, the main method missed its check against published measurements, most of them taken from abstracts or at second hand: the limit in tension should be at least the strength of the best whiskers, nanowires and sheets, and was 2.4 times that at the median of 31 axes. But it was over 10% below in 5, mostly fcc metals along [1 1 0], whose measurements are themselves doubtful. Over all, the order was right in 84% of the pairs whose measurements differ by over 30%. In a sample of cases, a finer k-mesh with less smearing moved most peaks by under 1%, but several metals' by up to 7%. Where a curve pauses, the mesh can also decide whether that pause counts as the first peak, and so change the value severalfold. Single points in a second code, our DFT code, on the same structures gave most peak stresses within 2%, and all over 1 GPa within 6%. Where PBEsol's peak was estimated in the same way as HSE06's, as a test, it missed that functional's own by 1% at the median, but by over 10% in a few cases.", "peak_stress_GPa": {"r2SCAN": 32.7, "PBEsol": 30.5, "RPBE": 26.2, "HSE06": 32.1}, "agreement": "The methods span 6.5 GPa, or 21% of their mean size.", "strain_at_the_peak_percent": {"r2SCAN": 32.5, "PBEsol": 32.5, "RPBE": 32.5}, "how_the_path_ends": {"r2SCAN, PBEsol and RPBE": "The stress passes through a smooth peak."}, "earlier_instability": "In r²SCAN the path becomes unstable at about 15.6% strain and 24.9 GPa, which is 76% of its highest stress, by a soft phonon at Γ. Beyond that the crystal would leave this path. It may fail there, or turn into a less symmetric form that carries more, which wasn't followed.", "peak_stress_over_modulus_under_this_load_r2SCAN": 0.114, "unstrained_crystal": {"space_group": "Fd-3m (227)", "conventional_cell_to_which_the_indices_refer": {"r2SCAN": {"a_ang": 8.077}, "PBEsol": {"a_ang": 8.107}, "RPBE": {"a_ang": 8.226}}, "modulus_under_this_load_from_the_elastic_constants_r2SCAN_GPa": 288, "the_same_from_a_parabola_through_the_path's_first_three_points_r2SCAN_GPa": 290, "structure_r2SCAN": {"cell_ang": [[4.039, -2.856, 2.856], [4.039, 2.856, 2.856], [0.0, 0.0, 5.711]], "atoms_ang": ["Mg 0.000 0.000 0.000", "Mg 2.019 0.000 2.856", "Al 5.048 0.000 7.139", "Al 5.048 0.000 4.284", "Al 3.029 -1.428 5.711", "Al 3.029 1.428 5.711", "O 3.138 0.000 4.438", "O 3.138 0.000 6.984", "O 4.939 1.273 5.711", "O 4.939 -1.273 5.711", "O 6.958 0.000 7.294", "O 6.958 0.000 9.840", "O 5.158 -1.273 8.567", "O 5.158 1.273 8.567"]}}, "path_r2SCAN": {"columns": ["strain_percent", "stress_GPa", "energy_meV_per_atom", "volume_change_percent", "strain_along_x_percent", "strain_along_y_percent", "the_Mg–O_bond_that_stretches_most_ang", "gap_eV"], "rows": ["0.0 | -0.01 | 0.0 | 0.0 | 0.0 | 0.0 | 1.938 | 6.23", "1.0 | 2.81 | 0.8 | 0.5 | -0.6 | 0.1 | 1.945 | 6.14", "2.5 | 6.72 | 5.0 | 1.1 | -1.5 | 0.2 | 1.956 | 6.02", "5.0 | 12.6 | 18.9 | 2.1 | -3.2 | 0.4 | 1.977 | 5.79", "7.5 | 17.3 | 40.1 | 2.9 | -5.0 | 0.7 | 1.999 | 5.59", "10.0 | 21.0 | 66.8 | 3.3 | -6.9 | 1.0 | 2.023 | 5.42", "12.5 | 23.5 | 97.1 | 3.4 | -9.2 | 1.2 | 2.049 | 5.29", "15.0 | 24.6 | 128.9 | 2.9 | -11.6 | 1.2 | 2.076 | 5.22", "17.5 | 25.9 | 161.4 | 2.8 | -13.5 | 1.1 | 2.114 | 5.11", "20.0 | 27.9 | 195.5 | 3.3 | -14.7 | 0.9 | 2.16 | 4.94", "22.5 | 29.4 | 231.4 | 4.0 | -15.8 | 0.8 | 2.214 | 4.76", "25.0 | 30.8 | 268.8 | 5.0 | -16.5 | 0.6 | 2.269 | 4.56", "27.5 | 32.0 | 307.4 | 6.2 | -17.1 | 0.5 | 2.327 | 4.36", "30.0 | 32.5 | 346.7 | 7.4 | -17.7 | 0.4 | 2.386 | 4.16", "32.5 | 32.7 | 386.0 | 8.7 | -18.2 | 0.3 | 2.448 | 3.96", "35.0 | 32.7 | 425.3 | 10.1 | -18.7 | 0.2 | 2.51 | 3.76", "37.5 | 32.3 | 464.2 | 11.4 | -19.2 | 0.2 | 2.572 | 3.56", "40.0 | 32.0 | 502.4 | 12.9 | -19.5 | 0.2 | 2.634 | 3.37"]}, "tests_of_stability_r2SCAN": {"columns": ["strain_percent", "lowest_phonon", "stiffness_of_the_softest_long_wave_GPa"], "rows": ["10.0 | 5.76 THz at q = (0, 0, 1) | 32.3", "15.0 | 2.26 THz at Γ | 10.2", "17.5 | 3.99i THz at Γ | –", "27.5 | 8.68i THz at Γ | –"]}, "path_PBEsol_strain_percent_and_stress_GPa": "0.0 0.0; 1.0 2.57; 2.5 6.17; 5.0 11.5; 7.5 15.9; 10.0 19.3; 12.5 21.4; 15.0 22.6; 17.5 23.9; 20.0 25.8; 22.5 27.2; 25.0 28.6; 27.5 29.7; 30.0 30.2; 32.5 30.5; 35.0 30.4; 37.5 30.1; 40.0 29.9; 42.5 29.4", "path_RPBE_strain_percent_and_stress_GPa": "0.0 0.01; 1.0 2.45; 2.5 5.88; 5.0 10.9; 7.5 15.2; 10.0 18.5; 12.5 20.6; 15.0 21.8; 17.5 22.6; 20.0 23.4; 22.5 24.4; 25.0 25.1; 27.5 25.9; 30.0 26.1; 32.5 26.2; 35.0 26.2; 37.5 25.9; 40.0 25.4", "at_the_highest_stress_r2SCAN": {"space_group": "Imma (74)", "stresses_xx_yy_zz_yz_xz_xy_GPa_tension_positive": [0.04, -0.01, 32.7, 0.0, 0.0, 0.0], "bonds_in_the_cell_with_their_lengths_unstrained_and_here_ang": ["4 Mg–O: 1.94 to 2.45", "8 Al–O: 1.92 to 2.27", "8 Al–O: 1.92 to 1.98", "4 Mg–O: 1.94 to 1.94", "4 Al–O: 1.92 to 1.90", "4 Al–O: 1.92 to 1.75"], "new_neighbours_ang": ["4 Mg–O: 2.17"], "structure": {"cell_ang": [[3.303, -2.864, 3.784], [3.303, 2.864, 3.784], [0.0, 0.0, 7.568]], "atoms_ang": ["Mg -0.455 0.000 0.000", "Mg 2.107 0.000 3.784", "Al 4.129 0.000 9.459", "Al 4.129 0.000 5.676", "Al 2.478 -1.432 7.568", "Al 2.478 1.432 7.568", "O 2.457 0.000 6.206", "O 2.457 0.000 8.929", "O 4.367 1.227 7.568", "O 4.367 -1.227 7.568", "O 5.802 0.000 9.990", "O 5.802 0.000 12.712", "O 3.892 -1.227 11.351", "O 3.892 1.227 11.351"]}}, "gaps_there_on_HSE06's_mesh_eV": {"HSE06": 4.87, "r2SCAN": 3.95}, "run_times": ["r²SCAN relaxation of the crystal, in VASP (14 atoms): 159 s on 32 vCPUs (AMD EPYC).", "r²SCAN relaxations along the path, in VASP, 2 runs (14 atoms): 175 to 1,266 s each on 32 vCPUs (AMD EPYC).", "HSE06 single point at the peak, in VASP (14 atoms): 391 s on 32 vCPUs (AMD EPYC).", "r²SCAN single point at the peak, in VASP (14 atoms): 22 s on 32 vCPUs (AMD EPYC).", "r²SCAN phonons and stiffness of the unstrained crystal, in VASP (14 atoms): 521 s on 32 vCPUs (AMD EPYC).", "r²SCAN phonons and stiffness of the strained crystal, in VASP, 4 runs (28 atoms): 1,210 to 1,396 s each on 32 vCPUs (AMD EPYC).", "PBEsol relaxation of the crystal, in VASP (14 atoms): 25 s on 32 vCPUs (AMD EPYC).", "PBEsol relaxations along the path, in VASP (14 atoms): 513 s on 32 vCPUs (AMD EPYC).", "RPBE relaxation of the crystal, in VASP (14 atoms): 29 s on 32 vCPUs (Intel Xeon).", "RPBE relaxations along the path, in VASP (14 atoms): 570 s on 32 vCPUs (AMD EPYC)."]}